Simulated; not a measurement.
{"material": "I-4 Cu₂ZnGeTe₄(100) on F-43m VFeSb(110)", "family": "junctions of semiconductors and insulators", "design": {"substrate": "VFeSb", "film": "Cu2ZnGeTe4", "fit": 1}, "method": "One abrupt interface between two stoichiometric slabs in vacuum, at 0 K, with the film strained to the substrate. Indices are on the axes of each space group's standard setting. Each crystal was relaxed beforehand in r²SCAN+rVV10 in VASP. The learned potential PET-MAD ranked its faces and endings, and with D3 chose the arrangement, and but for magnetic metals and some other magnets set the film's thinning and inner displacements and each slab's far face, which DFT holds as they are. r²SCAN+rVV10 in our DFT code (PAW, 480 eV, dipole correction) relaxed up to 6 Å on each side of the interface, and the same atoms of each slab alone, for up to three pairs of endings. The values are those of the pair with the highest work of separation less the cost of its two cuts, which is the potential's less what the bare slabs gain in DFT. Band edges are those of the unstrained bulk crystals in HSE06, plus any spin–orbit shift from r²SCAN in VASP, lined up by the atoms' potentials in each slab's middle, and followed to the interface along any field there.", "check_against_measurements": {"summary": "The valence offsets were compared with published measurements on 103 pairs, whatever face was measured, and the conduction offsets on 40, many of them derived from measured gaps. They were 0.91 and 0.93 eV off (root mean square). Half of the valence offsets were within 0.38 eV, but 19 missed by over 1 eV, and the worst by 3.9 eV. Sorted afterwards, those with a face that is said to be made neutral by a partly filled plane, or with a warning of a field, did no better than predicting no change, and those with a gap of over 6 eV were about 1.2 eV off. The work and the dipole are unchecked. About a fifth of the library was added after this comparison: most of its magnets, ordered alloys and semimetals, every crystal of over 24 atoms, and those with Pr, Nd or a noble gas.", "properties": {"valence offset": {"bar": "missed, with a mean error in a change of 0.92 eV, against a bar of 0.35 and 1.76 for predicting no change", "least_change_taken_as_resolved": "0.95 eV"}, "conduction offset": {"bar": "missed, with a mean error in a change of 0.70 eV, against a bar of 0.35 and 1.42 for predicting no change", "least_change_taken_as_resolved": "0.95 eV"}}}, "warnings": ["Spin–orbit coupling may close or invert Cu₂ZnGeTe₄'s gap, which these edges don't allow for, so they may be out by a few tenths of an eV.", "Nothing tests how far the two crystals would react in time, or whether this interface could be grown. Other faces, endings or oxygen contents can give very different values."], "caution": "Some of these results are doubtful; see the notes after them.", "substrate": {"formula": "VFeSb", "space_group": "F-43m", "lattice_lengths_A": [5.738, 5.738, 5.738], "face": "(110)", "cells_in_the_ending": 1, "outer_planes_before_relaxing": "VFeSb, VFeSb at 2.0 Å", "on_the_relaxed_bare_face": "each element's outermost atom lies at a depth of 0.0 Å for Sb, 0.4 Å for Fe and 0.5 Å for V", "hse06_gap_eV": 1.44, "r2scan_rvv10_gap_without_spin_orbit_coupling_eV": 0.6, "spin_orbit_coupling_included": true, "bare_ionisation_energy_eV": 4.92, "bare_electron_affinity_eV": 3.48}, "film": {"formula": "Cu2ZnGeTe4", "space_group": "I-4", "lattice_lengths_A": [5.994, 5.994, 11.93], "face": "(100)", "cells_in_the_ending": 1, "outer_planes_before_relaxing": "Te₂, Cu₂ZnGe at 1.6 Å, Te₄ at 3.1 Å (the cut goes through a plane of Te₄, and leaves it partly filled, with Te₂)", "on_the_relaxed_bare_face": "each element's outermost atom lies at a depth of 0.0 Å for Te, 1.4 Å for Ge, 1.7 Å for Zn and 1.9 Å for Cu", "note": "The lattice lengths are the unstrained crystal's, and the bare levels the strained film's.", "hse06_gap_eV": 0.39, "r2scan_rvv10_gap_without_spin_orbit_coupling_eV": 0.04, "spin_orbit_coupling_included": true, "bare_ionisation_energy_eV": 4.74, "bare_electron_affinity_eV": 4.35}, "fit": "1 cell of Cu₂ZnGeTe₄(100) on 3 of VFeSb(110), with [010] along [001], in 69.9 Å² and 163 atoms; the film is strained by +2.0% and −4.3% in the plane and +1.5% along its normal", "values": {"valence_offset_eV": 0.62, "conduction_offset_eV": -0.43, "work_of_separation_J_per_m2": 1.84, "shortest_distance_across_A": 2.32, "interface_dipole_eV": 0.44, "alignment": "straddling (type I), with the lower conduction edge in Cu₂ZnGeTe₄ and the higher valence edge in Cu₂ZnGeTe₄"}, "standard_errors": {}, "definitions": {"valence_offset_eV": "The film's valence edge less the substrate's.", "conduction_offset_eV": "The film's conduction edge less the substrate's.", "work_of_separation_J_per_m2": "The energy to part the interface into two relaxed slabs, with the film still strained.", "shortest_distance_across_A": "The shortest distance between an atom of the substrate and one of the film.", "interface_dipole_eV": "How far joining raises the film's levels against the substrate's, from where a common vacuum level puts them."}, "search": ["the learned potential PET-MAD, with D3's dispersion, relaxed 32 placings of 2 pairs of endings, and has a work of separation of 1.99 J/m² for this one", "VFeSb ends, before relaxing and in one cell of its face, in VFeSb, VFeSb at 2.0 Å", "Cu₂ZnGeTe₄ ends, before relaxing and in one cell of its face, in Te₂, Cu₂ZnGe at 1.6 Å, Te₄ at 3.1 Å (the cut goes through a plane of Te₄, and leaves it partly filled, with Te₂)"], "other_endings": ["in the same DFT with Cu₂ZnGeTe₄ ending in another arrangement of the same planes, which ranks 0.11 J/m² behind: valence offset +0.49 eV, conduction offset −0.57 eV, dipole +0.57 eV and work of separation 1.74 J/m², with a bare ionisation energy of 5.00 eV for Cu₂ZnGeTe₄ and Zn–Fe nearest across (its joined cell's furthest atom, of Zn, moved 3.99 Å; less sure, for a field in a slab, states deep in a bare slab's gap, a rearranged joined cell, a rearranged bare slab and the start of a reaction or of mixing)"], "bonding": "shortest distance across 2.32 Å (Ge–Fe, the film's atom first); contacts within 1.17 times their covalent radii and 0.7 Å of both atoms' shortest: Ge–Fe 1.4 per nm² at 2.32 Å, Te–Fe 2.9 per nm² at 2.51 Å, Cu–Fe 1.4 per nm² at 2.52 Å, Zn–Fe 1.4 per nm² at 2.53 Å, Cu–Sb 2.9 per nm² at 2.55–3.16 Å, Te–V 5.7 per nm² at 2.68–2.74 Å, Zn–Sb 1.4 per nm² at 2.91 Å, Ge–V 1.4 per nm² at 2.93 Å", "structure": {"cell_A": [[0.0, 5.738, 0.0], [-12.173, 0.0, 0.0], [0.0, 0.0, 60.48]], "symbols": "V Fe Sb V Fe Sb V Fe Sb V Fe Sb V Fe Sb V Fe Sb V Fe Sb V Fe Sb V Fe Sb V Fe Sb V Fe Sb V Fe Sb V Fe Sb V Fe Sb V Fe Sb V Fe Sb V Fe Sb V Fe Sb V Fe Sb V Fe Sb V Fe Sb V Fe Sb V Fe Sb V Fe Sb V Fe Sb V Fe Sb V Fe Sb V Fe Sb V Fe Sb V Fe Sb V Fe Sb V Fe Sb V Fe Sb Te Te Cu Cu Zn Ge Te Te Te Te Cu Cu Zn Ge Te Te Te Te Cu Cu Zn Ge Te Te Te Te Cu Cu Zn Ge Te Te Te Te Cu Cu Zn Ge Te Te Te Te Cu Cu Zn Ge Te Te Te Te Cu Cu Zn Ge Te Te Te Te Cu Cu Zn Ge Te Te", "substrate_atoms": 99, "positions_from_the_learned_potential_A": [[-8.12, 5.59, 7.59], [-6.09, 4.2, 7.59], [-8.12, 2.68, 7.16], [-6.09, 2.85, 9.29], [-8.12, 1.35, 9.37], [-6.09, 5.71, 9.5], [-8.11, 5.7, 11.48], [-6.09, 4.27, 11.5], [-8.12, 2.83, 11.39], [-6.09, 2.87, 13.46], [-8.12, 1.43, 13.46], [-6.09, 0.0, 13.46], [-8.12, 0.0, 15.49], [-6.09, 4.3, 15.49], [-8.12, 2.87, 15.49], [-6.09, 2.87, 17.52], [-8.12, 1.43, 17.52], [-6.09, 0.0, 17.52], [-8.12, 0.0, 19.55], [-6.09, 4.3, 19.55], [-8.12, 2.87, 19.55], [-6.09, 2.87, 21.58], [-8.12, 1.43, 21.58], [-6.09, 0.0, 21.58], [-8.15, 5.72, 23.58], [-6.09, 4.27, 23.55], [-8.13, 2.85, 23.62], [-6.11, 2.9, 25.63], [-8.19, 1.39, 25.63], [-6.12, 0.04, 25.5], [-8.12, 5.62, 27.56], [-6.13, 4.3, 27.44], [-8.08, 2.75, 27.76], [-4.06, 5.59, 7.59], [-2.03, 4.2, 7.59], [-4.06, 2.68, 7.16], [-2.03, 2.85, 9.29], [-4.06, 1.35, 9.37], [-2.03, 5.71, 9.5], [-4.06, 5.7, 11.48], [-2.03, 4.27, 11.5], [-4.06, 2.83, 11.39], [-2.03, 2.87, 13.46], [-4.06, 1.43, 13.46], [-2.03, 0.0, 13.46], [-4.06, 0.0, 15.49], [-2.03, 4.3, 15.49], [-4.06, 2.87, 15.49], [-2.03, 2.87, 17.52], [-4.06, 1.43, 17.52], [-2.03, 0.0, 17.52], [-4.06, 0.0, 19.55], [-2.03, 4.3, 19.55], [-4.06, 2.87, 19.55], [-2.03, 2.87, 21.58], [-4.06, 1.43, 21.58], [-2.03, 0.0, 21.58], [-4.03, 5.72, 23.58], [-2.02, 4.29, 23.57], [-4.04, 2.85, 23.63], [-1.99, 2.84, 25.7], [-4.04, 1.37, 25.64], [-1.99, 5.7, 25.59], [-4.09, 5.69, 27.49], [-1.99, 4.16, 27.55], [-4.12, 2.81, 27.69], [-0.0, 5.59, 7.59], [-10.14, 4.2, 7.59], [-0.0, 2.68, 7.16], [-10.14, 2.85, 9.29], [-0.0, 1.35, 9.37], [-10.15, 5.71, 9.5], [-12.17, 5.7, 11.48], [-10.15, 4.27, 11.5], [-0.0, 2.83, 11.39], [-10.14, 2.87, 13.46], [0.0, 1.43, 13.46], [-10.14, 0.0, 13.46], [0.0, 0.0, 15.49], [-10.14, 4.3, 15.49], [0.0, 2.87, 15.49], [-10.14, 2.87, 17.52], [0.0, 1.43, 17.52], [-10.14, 0.0, 17.52], [0.0, 0.0, 19.55], [-10.14, 4.3, 19.55], [0.0, 2.87, 19.55], [-10.14, 2.87, 21.58], [0.0, 1.43, 21.58], [-10.14, 0.0, 21.58], [-12.16, 5.73, 23.59], [-10.15, 4.29, 23.59], [-12.17, 2.85, 23.63], [-10.13, 2.8, 25.68], [-12.13, 1.41, 25.64], [-10.17, 5.65, 25.67], [-12.16, 5.62, 27.67], [-10.11, 4.32, 27.81], [-12.08, 2.69, 27.8], [-7.07, 1.59, 53.09], [-9.09, 3.53, 53.32], [-2.14, 5.5, 50.82], [-10.58, 3.0, 51.41], [-8.14, 5.34, 51.59], [-5.09, 3.12, 51.85], [-0.46, 3.88, 50.21], [-3.91, 1.27, 50.2], [-9.69, 1.08, 50.06], [-6.67, 4.03, 49.93], [-8.23, 2.53, 48.57], [-5.14, 5.47, 48.53], [-2.19, 2.49, 48.62], [-11.27, 5.42, 48.54], [-6.7, 1.12, 47.1], [-9.73, 3.93, 47.05], [-3.64, 4.08, 47.03], [-0.63, 1.13, 46.98], [-2.12, 5.43, 45.51], [-11.26, 2.56, 45.52], [-8.23, 5.44, 45.52], [-5.18, 2.57, 45.52], [-0.61, 3.99, 44.06], [-3.64, 1.06, 44.01], [-9.72, 1.21, 43.99], [-6.72, 4.0, 43.94], [-8.21, 2.56, 42.47], [-5.17, 5.43, 42.48], [-2.14, 2.57, 42.48], [-11.26, 5.44, 42.48], [-6.7, 1.12, 41.02], [-9.73, 3.93, 40.97], [-3.64, 4.08, 40.95], [-0.63, 1.13, 40.9], [-2.12, 5.43, 39.43], [-11.26, 2.56, 39.44], [-8.23, 5.44, 39.44], [-5.18, 2.57, 39.44], [-0.61, 3.99, 37.97], [-3.64, 1.06, 37.92], [-9.72, 1.21, 37.9], [-6.72, 4.0, 37.85], [-8.21, 2.56, 36.38], [-5.17, 5.43, 36.4], [-2.14, 2.57, 36.39], [-11.26, 5.44, 36.39], [-6.7, 1.12, 34.93], [-9.73, 3.93, 34.88], [-3.64, 4.08, 34.86], [-0.63, 1.13, 34.81], [-2.03, 5.35, 33.26], [-11.21, 2.46, 33.31], [-8.22, 5.47, 33.27], [-5.19, 2.57, 33.46], [-0.42, 3.97, 31.78], [-3.43, 1.4, 31.99], [-9.74, 1.19, 31.58], [-6.85, 3.71, 31.83], [-9.56, 3.08, 29.86], [-5.12, 5.43, 31.51], [-1.92, 3.09, 29.82], [-10.9, 5.18, 29.91], [-6.11, 0.36, 29.24], [-2.13, 0.22, 29.3]], "relaxed_positions_A": [[-8.12, 5.59, 7.59], [-6.09, 4.2, 7.59], [-8.12, 2.68, 7.16], [-6.09, 2.85, 9.29], [-8.12, 1.35, 9.37], [-6.09, 5.71, 9.5], [-8.11, 5.7, 11.48], [-6.09, 4.27, 11.5], [-8.12, 2.83, 11.39], [-6.09, 2.87, 13.46], [-8.12, 1.43, 13.46], [-6.09, 0.0, 13.46], [-8.12, 0.0, 15.49], [-6.09, 4.3, 15.49], [-8.12, 2.87, 15.49], [-6.09, 2.87, 17.52], [-8.12, 1.43, 17.52], [-6.09, 0.0, 17.52], [-8.12, 0.0, 19.55], [-6.09, 4.3, 19.55], [-8.12, 2.87, 19.55], [-6.09, 2.87, 21.58], [-8.12, 1.43, 21.58], [-6.09, 0.0, 21.58], [-8.14, 5.74, 23.58], [-6.09, 4.31, 23.59], [-8.12, 2.88, 23.6], [-6.11, 2.96, 25.65], [-8.19, 1.48, 25.66], [-6.14, 0.11, 25.52], [-8.14, 5.84, 27.65], [-6.1, 4.41, 27.48], [-8.1, 2.92, 27.72], [-4.06, 5.59, 7.59], [-2.03, 4.2, 7.59], [-4.06, 2.68, 7.16], [-2.03, 2.85, 9.29], [-4.06, 1.35, 9.37], [-2.03, 5.71, 9.5], [-4.06, 5.7, 11.48], [-2.03, 4.27, 11.5], [-4.06, 2.83, 11.39], [-2.03, 2.87, 13.46], [-4.06, 1.43, 13.46], [-2.03, 0.0, 13.46], [-4.06, 0.0, 15.49], [-2.03, 4.3, 15.49], [-4.06, 2.87, 15.49], [-2.03, 2.87, 17.52], [-4.06, 1.43, 17.52], [-2.03, 0.0, 17.52], [-4.06, 0.0, 19.55], [-2.03, 4.3, 19.55], [-4.06, 2.87, 19.55], [-2.03, 2.87, 21.58], [-4.06, 1.43, 21.58], [-2.03, 0.0, 21.58], [-4.04, 5.74, 23.59], [-2.02, 4.31, 23.58], [-4.05, 2.87, 23.63], [-2.01, 2.84, 25.73], [-4.04, 1.41, 25.67], [-2.0, 5.72, 25.6], [-4.1, 5.71, 27.47], [-2.02, 4.15, 27.55], [-4.15, 2.86, 27.72], [-0.0, 5.59, 7.59], [-10.14, 4.2, 7.59], [-0.0, 2.68, 7.16], [-10.14, 2.85, 9.29], [-0.0, 1.35, 9.37], [-10.15, 5.71, 9.5], [-12.17, 5.7, 11.48], [-10.15, 4.27, 11.5], [-0.0, 2.83, 11.39], [-10.14, 2.87, 13.46], [0.0, 1.43, 13.46], [-10.14, 0.0, 13.46], [0.0, 0.0, 15.49], [-10.14, 4.3, 15.49], [0.0, 2.87, 15.49], [-10.14, 2.87, 17.52], [0.0, 1.43, 17.52], [-10.14, 0.0, 17.52], [0.0, 0.0, 19.55], [-10.14, 4.3, 19.55], [0.0, 2.87, 19.55], [-10.14, 2.87, 21.58], [0.0, 1.43, 21.58], [-10.14, 0.0, 21.58], [-12.17, 5.72, 23.6], [-10.15, 4.3, 23.63], [-12.19, 2.85, 23.64], [-10.14, 2.86, 25.66], [-12.13, 1.4, 25.69], [-10.13, 5.71, 25.66], [-12.15, 5.77, 27.6], [-10.14, 4.51, 27.89], [-12.05, 2.79, 27.81], [-6.92, 1.69, 53.18], [-8.94, 3.63, 53.4], [-1.99, 5.6, 50.91], [-10.43, 3.1, 51.5], [-7.99, 5.44, 51.68], [-4.93, 3.21, 51.94], [-0.31, 3.98, 50.29], [-3.76, 1.36, 50.28], [-9.53, 1.18, 50.15], [-6.52, 4.12, 50.02], [-8.08, 2.63, 48.66], [-4.99, 5.57, 48.62], [-2.04, 2.59, 48.71], [-11.11, 5.52, 48.62], [-6.55, 1.22, 47.19], [-9.58, 4.02, 47.14], [-3.48, 4.18, 47.12], [-0.47, 1.23, 47.07], [-1.97, 5.53, 45.6], [-11.1, 2.66, 45.61], [-8.07, 5.53, 45.61], [-5.02, 2.66, 45.61], [-0.46, 4.09, 44.15], [-3.49, 1.15, 44.1], [-9.57, 1.31, 44.08], [-6.56, 4.1, 44.03], [-8.05, 2.66, 42.56], [-5.02, 5.53, 42.57], [-1.99, 2.66, 42.57], [-11.11, 5.53, 42.57], [-6.55, 1.22, 41.1], [-9.58, 4.02, 41.05], [-3.48, 4.18, 41.03], [-0.47, 1.23, 40.98], [-1.97, 5.53, 39.51], [-11.1, 2.66, 39.53], [-8.07, 5.53, 39.52], [-5.02, 2.66, 39.52], [-0.46, 4.09, 38.06], [-3.49, 1.15, 38.01], [-9.57, 1.31, 37.99], [-6.56, 4.1, 37.94], [-8.05, 2.66, 36.47], [-5.02, 5.53, 36.48], [-1.99, 2.66, 36.48], [-11.11, 5.53, 36.48], [-6.55, 1.22, 35.02], [-9.58, 4.02, 34.97], [-3.48, 4.18, 34.95], [-0.47, 1.23, 34.9], [-1.87, 5.45, 33.36], [-11.08, 2.6, 33.4], [-8.03, 5.54, 33.36], [-5.01, 2.66, 33.55], [-0.34, 4.04, 31.83], [-3.3, 1.45, 32.05], [-9.63, 1.24, 31.69], [-6.69, 3.76, 31.92], [-9.6, 2.95, 29.79], [-5.08, 5.57, 31.52], [-1.91, 3.15, 29.87], [-10.68, 5.13, 30.06], [-6.04, 0.41, 29.28], [-2.13, 0.22, 29.29]], "largest_force_eV_per_A": 0.029}, "notes_on_the_results": {"known_limit": "Our DFT code often warns that a k-mesh, which is shifted off Γ, lacks the crystal's symmetry. For 107 bulk crystals with that warning, the HSE06 gaps were within 0.1 eV of VASP's. Its effect on the slabs is untested. ", "warnings": ["The slab of VFeSb carries a field, by which its levels are put 0.19 eV lower at the interface than in its middle. The values are less sure for that.", "Alone, the slab of VFeSb has states deep in its gap, as a face that isn't fully reconstructed does. Its bare levels, the dipole and the work may therefore be far from a real surface's, and so may the line-up where the crystals hardly bond.", "Cu₂ZnGeTe₄'s bare levels, and so the dipole, are those of its partly filled plane, and may be far from a real surface's. So may the line-up, where the crystals hardly bond.", "The joined cell has rearranged, moving an atom of Te in Cu₂ZnGeTe₄ by 3.3 Å, and another search could end elsewhere.", "The crystals have begun to react or mix, and the values include that. These atoms have lost at least half of their shortest bonds to their own crystal, and are bonded to the other: 1 Cu of Cu₂ZnGeTe₄ (from Te to Fe) and 1 Te of Cu₂ZnGeTe₄ (from Zn to Fe)."]}, "run_times": ["structure search with the learned potential PET-MAD and D3 (163 atoms): 310 s on 16 vCPUs (AMD EPYC).", "r²SCAN+rVV10 potentials and edges of a bulk crystal in our DFT code, 2 runs (3 to 8 atoms): 7 to 10 s each on 16 vCPUs (AMD EPYC, Intel Xeon).", "HSE06 band edges of a bulk crystal in our DFT code, 2 runs (3 to 8 atoms): 13 to 16 s each on 16 vCPUs (AMD EPYC).", "r²SCAN+rVV10 relaxation of a slab in our DFT code, 5 runs (64 to 163 atoms): 176 to 3,911 s each on 16 vCPUs (Intel Xeon).", "r²SCAN+rVV10 single point of a slab in our DFT code, 5 runs (64 to 163 atoms): 75 to 420 s each on 16 vCPUs (Intel Xeon)."]}